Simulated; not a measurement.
{"series": "Adsorption of fluorinating gases on bare wurtzite ZnO(10-10)", "what_changes": "the gas", "about": "These values are gathered from the members' own records, and the series may have further members that aren't given here. A pair of members is compared in the methods that have both. The methods disagree on it if two put it in opposite orders, each by more than any stated margin, and it's otherwise too close to tell if one is within that margin. Signs are counted likewise. A percentage is null where the mean size is within the margin. Agreement between methods doesn't show that they're right.", "quantities": [{"quantity": "adsorption energy, in eV", "methods_and_checks": ["Plane-wave PAW DFT, with one adsorbate in a periodic slab's cell. A learned potential proposed the poses, r²SCAN+rVV10 relaxed the best, and the other functionals took its lowest structure, which they relaxed again on metals and left as it was elsewhere, so another form may be lower in them. Each value is for the lowest structure found in which the adsorbate stays whole, counted from the clean slab and the free adsorbate, and is negative for binding. A member that reacted in every start, or in effect in its lowest structure, is missing. Reactions weren't searched for and no barrier was calculated, so a member with no remark on a lower product may be only metastable too. Members can also differ in their cell, as each one's coverage shows, and unlike surfaces in their slab's thickness and in how fully they're ended."], "members": [{"member": "NF3", "note": "0.7 per nm²; N partly bonded to the surface's Zn at 2.36 Å; the search also met a lower product of a reaction, at -2.95 eV in r²SCAN+rVV10; its class is unchecked against measurements", "r²SCAN+rVV10": -0.42, "rev-vdW-DF2": -0.26, "RPBE-D3": -0.17, "HSE06-D3": -0.3, "ωB97M-V": -0.38}, {"member": "SF6", "note": "0.7 per nm²; F partly bonded to the surface's Zn at 2.46 Å; its class is unchecked against measurements", "r²SCAN+rVV10": -0.39, "rev-vdW-DF2": -0.22, "RPBE-D3": -0.22, "HSE06-D3": -0.3, "ωB97M-V": -0.34}, {"member": "ClF3", "note": "0.7 per nm²; Cl bonded to the surface's O at 1.89 Å; the search also met a lower product of a reaction, at -3.08 eV in r²SCAN+rVV10; its class is unchecked against measurements", "r²SCAN+rVV10": -2.15, "rev-vdW-DF2": -2.0, "RPBE-D3": -1.82, "HSE06-D3": -1.76, "ωB97M-V": -1.63}, {"member": "XeF2", "note": "0.7 per nm²; F bonded to the surface's Zn at 2.06 Å; the search also met a lower product of a reaction, at -2.74 eV in r²SCAN+rVV10; that product may have a partly filled band, so its energy may depend more than usual on the coverage; its class is unchecked against measurements", "r²SCAN+rVV10": -0.88, "rev-vdW-DF2": -0.7, "RPBE-D3": -0.64, "HSE06-D3": -0.8, "ωB97M-V": -0.86}], "agreement": {"margin": 0.05, "all methods": {"on_each_member's_sign": {"agree": 4, "disagree": 0}, "on_each_pair's_order": {"agree": 5, "disagree": 0, "too_close_to_tell": 1}}, "rev-vdW-DF2 against r²SCAN+rVV10": {"on_each_member's_sign": {"agree": 4, "disagree": 0}, "on_each_pair's_order": {"agree": 5, "disagree": 0, "too_close_to_tell": 1}, "mean_difference": 0.165, "mean_absolute_difference_as_percent_of_the_mean_size": 17.2, "mean_absolute_difference_in_changes_between_members_as_percent_of_their_mean_size": 1.7}, "RPBE-D3 against r²SCAN+rVV10": {"on_each_member's_sign": {"agree": 4, "disagree": 0}, "on_each_pair's_order": {"agree": 5, "disagree": 0, "too_close_to_tell": 1}, "mean_difference": 0.247, "mean_absolute_difference_as_percent_of_the_mean_size": 25.8, "mean_absolute_difference_in_changes_between_members_as_percent_of_their_mean_size": 8.5}, "HSE06-D3 against r²SCAN+rVV10": {"on_each_member's_sign": {"agree": 4, "disagree": 0}, "on_each_pair's_order": {"agree": 5, "disagree": 0, "too_close_to_tell": 1}, "mean_difference": 0.17, "mean_absolute_difference_as_percent_of_the_mean_size": 17.7, "mean_absolute_difference_in_changes_between_members_as_percent_of_their_mean_size": 16.7}, "ωB97M-V against r²SCAN+rVV10": {"on_each_member's_sign": {"agree": 4, "disagree": 0}, "on_each_pair's_order": {"agree": 5, "disagree": 0, "too_close_to_tell": 1}, "mean_difference": 0.158, "mean_absolute_difference_as_percent_of_the_mean_size": 16.4, "mean_absolute_difference_in_changes_between_members_as_percent_of_their_mean_size": 26.3}}}]}